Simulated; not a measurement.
{"formula": "FrRbAu4P2", "space_group": "I-4m2", "property": "orbital make-up of the electronic states", "method": {"name": "r²SCAN+rVV10, with Löwdin's projections of the states", "program": "our DFT code", "known_error": "In our tests on 61 crystals, our DFT code and VASP agreed within 0.05 eV on a centre and 1 point on a share nine times in ten, but another choice of orbitals often changes a share by 10 to 60% of itself, and typically moves a centre by 0.1 eV, or by 0.3 for an early metal's d and 0.7 for a metal's p."}, "notes": ["Our DFT code projects the states on free atoms' orbitals, made orthogonal by Löwdin's method, and our own script averages over energy, so counts and shares are approximate.", "A shell's centre is the mean energy of the middle 80% of its filled states, over all its element's atoms, and its marks are the means around their 10% and 90% points. Its count includes its share of the bonds, so a formally empty shell has one too.", "Energies are from the valence-band top, and states are counted down to −12 eV, or −17 for Rb 4p and P 3p. A shell may have gaps between its marks, so its centre is a mean and needn't be a level. Weight in a distant band can pull a mark far out, and the centre too.", "The shares of the highest filled and the lowest empty state are means over any states that are degenerate with them. Those within 0.3 eV can differ, since a flatter band nearby can outweigh that state.", "These states are calculated without spin–orbit coupling, which would split Au 5d and Rb 4p.", "The remaining notes are on the crystal's structure and ground state.", "Nearly all the compounds of Fr from which the hull is built are copies of like elements' compounds, so a missing competing phase is likelier than usual.", "The gap in r²SCAN+rVV10 is typically 20 to 30% too narrow, by our tests.", "With spin–orbit coupling a gap in r²SCAN+rVV10 is usually too narrow, so it needn't be nearer the real one than the gap without."], "caution": "Some of these results are doubtful; see the notes after them.", "values": {"filled_shells": {"Rb 4p": {"electrons_per_atom": 6.0, "centre_eV": -12.01, "lower_mark_eV": -12.1, "upper_mark_eV": -11.9}, "Au 5d": {"electrons_per_atom": 9.7, "centre_eV": -3.8, "lower_mark_eV": -5.5, "upper_mark_eV": -2.6}, "P 3p": {"electrons_per_atom": 4.2, "centre_eV": -2.9, "lower_mark_eV": -6.5, "upper_mark_eV": -0.3}}, "shares_within_0.3_eV_of_the_valence_band_top_percent": {"P 3p": 49, "Au 5d": 32, "the rest": 20}, "shares_within_0.3_eV_of_the_conduction_band_bottom_percent": {"P 3p": 2, "Au 5d": 2, "the rest": 95}, "shares_of_the_highest_filled_state_percent": {"Au 5d": 43, "P 3p": 20, "the rest": 37}, "shares_of_the_lowest_empty_state_percent": {"Au 5d": 1, "the rest": 99}}, "structure": {"cell": {"a": 6.025, "c": 14.221}, "sites": [["Fr", "2a", 0, 0, 0], ["Rb", "2c", 0, 0.5, 0.25], ["Au", "8i", 0.2478, 0, 0.3737], ["P", "2b", 0, 0, 0.5], ["P", "2d", 0, 0.5, 0.75]], "relaxed_in": "r²SCAN+rVV10", "starting_structure": "a guess, made by putting other elements into another crystal's structure, with its cell estimated from like compounds, by learned potentials and a fit to DFT's volumes"}, "ground_state": {"method": "r²SCAN+rVV10", "program": "our DFT code", "energy_above_hull_meV_per_atom": 16, "magnetic_order": "none"}, "notes_on_the_results": {"notes": ["The highest energy at which Rb 4p holds most of the states is −11.85 eV, with no empty range between that and the next filled states.", "The rest of the states lies in shells that aren't named, such as most elements' outer s, or in no orbital, as between the atoms. At the conduction-band bottom it is so large that the named shells are a poor description. Most metals' empty p shells aren't projected on, so their neighbours' counts and shares take in part of that weight."]}, "run_times": {"this_property": ["Our DFT code, r²SCAN+rVV10 single point with density of states (8 atoms, 5×5×5 k-mesh, 10×10×10 k-mesh for the density of states): 19 s on 16 vCPUs (AMD EPYC)."]}}